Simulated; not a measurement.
{"material": "Pnma LaYO₃(100) on P4/nmm BiOI(001)", "family": "junctions of semiconductors and insulators", "design": {"substrate": "BiOI", "film": "LaYO3", "fit": 1}, "method": "One abrupt interface between two stoichiometric slabs in vacuum, at 0 K, with the film strained to the substrate. Indices are on the axes of each space group's standard setting. Each crystal was relaxed beforehand in r²SCAN+rVV10 in VASP. The learned potential PET-MAD ranked its faces and endings, and with D3 chose the arrangement, and but for magnetic metals and some other magnets set the film's thinning and inner displacements and each slab's far face, which DFT holds as they are. r²SCAN+rVV10 in our DFT code (PAW, 480 eV, dipole correction) relaxed up to 6 Å on each side of the interface, and the same atoms of each slab alone, for up to three pairs of endings. The values are those of the pair with the highest work of separation less the cost of its two cuts, which is the potential's. Band edges are those of the unstrained bulk crystals in HSE06, plus any spin–orbit shift, lined up by the atoms' potentials in each slab's middle, and followed to the interface along any field there. The spin–orbit shifts of BiOI are HSE06's own, on that build. They're how far the whole zone's edges move, against the mean potential, when the coupling is turned on. The spin–orbit shifts of LaYO₃ are from r²SCAN in VASP.", "check_against_measurements": {"summary": "The valence offsets were compared with published measurements on 103 pairs, whatever face was measured, and the conduction offsets on 40, many of them derived from measured gaps. They were 0.91 and 0.93 eV off (root mean square). Half of the valence offsets were within 0.38 eV, but 19 missed by over 1 eV, and the worst by 3.9 eV. Sorted afterwards, those with a face that is said to be made neutral by a partly filled plane, or with a warning of a field, did no better than predicting no change, and those with a gap of over 6 eV were about 1.2 eV off. The work and the dipole are unchecked. About a fifth of the library was added after this comparison: most of its magnets, ordered alloys and semimetals, every crystal of over 24 atoms, and those with Pr, Nd or a noble gas.", "properties": {"valence offset": {"bar": "missed, with a mean error in a change of 0.92 eV, against a bar of 0.35 and 1.76 for predicting no change", "least_change_taken_as_resolved": "0.95 eV"}, "conduction offset": {"bar": "missed, with a mean error in a change of 0.70 eV, against a bar of 0.35 and 1.42 for predicting no change", "least_change_taken_as_resolved": "0.95 eV"}}}, "warnings": ["Nothing tests how far the two crystals would react in time, or whether this interface could be grown. Other faces, endings or oxygen contents can give very different values."], "caution": "Some of these results are doubtful; see the notes after them.", "substrate": {"formula": "BiOI", "space_group": "P4/nmm", "lattice_lengths_A": [3.995, 3.995, 9.234], "face": "(001)", "cells_in_the_ending": 1, "outer_planes_before_relaxing": "I, Bi at 1.8 Å", "on_the_relaxed_bare_face": "each element's outermost atom lies at a depth of 0.0 Å for I, 1.9 Å for Bi and 3.1 Å for O", "hse06_gap_eV": 1.89, "r2scan_rvv10_gap_without_spin_orbit_coupling_eV": 1.91, "spin_orbit_coupling_included": true, "bare_ionisation_energy_eV": 6.88, "bare_electron_affinity_eV": 4.99}, "film": {"formula": "LaYO3", "space_group": "Pnma", "lattice_lengths_A": [6.075, 8.487, 5.868], "face": "(100)", "cells_in_the_ending": 1, "outer_planes_before_relaxing": "O₂, LaO at 0.8 Å, Y₂ at 1.2 Å, LaO at 1.5 Å", "on_the_relaxed_bare_face": "each element's outermost atom lies at a depth of 0.0 Å for O, 0.6 Å for La and 0.8 Å for Y", "note": "The lattice lengths are the unstrained crystal's, and the bare levels the strained film's.", "hse06_gap_eV": 6.29, "r2scan_rvv10_gap_without_spin_orbit_coupling_eV": 4.99, "spin_orbit_coupling_included": true, "bare_ionisation_energy_eV": 6.56, "bare_electron_affinity_eV": 0.27}, "fit": "2 cells of LaYO₃(100) on 6 of BiOI(001), with [001] along [110], in 95.7 Å² and 192 atoms; the film is strained by −0.1% and −3.7% in the plane and +1.7% along its normal", "values": {"valence_offset_eV": 0.43, "conduction_offset_eV": 4.83, "work_of_separation_J_per_m2": 0.32, "shortest_distance_across_A": 3.09, "interface_dipole_eV": 0.11, "alignment": "staggered (type II), with the lower conduction edge in BiOI and the higher valence edge in LaYO₃"}, "standard_errors": {}, "definitions": {"valence_offset_eV": "The film's valence edge less the substrate's.", "conduction_offset_eV": "The film's conduction edge less the substrate's.", "work_of_separation_J_per_m2": "The energy to part the interface into two relaxed slabs, with the film still strained.", "shortest_distance_across_A": "The shortest distance between an atom of the substrate and one of the film.", "interface_dipole_eV": "How far joining raises the film's levels against the substrate's, from where a common vacuum level puts them."}, "search": ["the learned potential PET-MAD, with D3's dispersion, relaxed 32 placings, and has a work of separation of 0.56 J/m² for this one", "BiOI ends, before relaxing and in one cell of its face, in I, Bi at 1.8 Å", "LaYO₃ ends, before relaxing and in one cell of its face, in O₂, LaO at 0.8 Å, Y₂ at 1.2 Å, LaO at 1.5 Å"], "other_endings": [], "bonding": "shortest distance across 3.09 Å (O–I, the film's atom first); contacts within 1.17 times their covalent radii and 0.7 Å of both atoms' shortest: La–I 2.1 per nm² at 3.80–3.81 Å, Y–I 2.1 per nm² at 3.80–3.81 Å", "structure": {"cell_A": [[3.995, 3.995, 0.0], [-11.984, 11.984, 0.0], [0.0, 0.0, 50.4]], "symbols": "I Bi O O Bi I I Bi O O Bi I I Bi O O Bi I I Bi O O Bi I I Bi O O Bi I I Bi O O Bi I I Bi O O Bi I I Bi O O Bi I I Bi O O Bi I I Bi O O Bi I I Bi O O Bi I I Bi O O Bi I O O O La Y Y La O O O O O O La Y Y La O O O O O O La Y Y La O O O O O O La Y Y La O O O O O O La Y Y La O O O O O O La Y Y La O O O O O O La Y Y La O O O O O O La Y Y La O O O O O O La Y Y La O O O O O O La Y Y La O O O O O O La Y Y La O O O O O O La Y Y La O O O", "substrate_atoms": 72, "positions_from_the_learned_potential_A": [[-5.99, 7.99, 7.63], [-7.99, 9.98, 9.48], [-4.0, 11.98, 10.7], [-5.99, 9.99, 10.7], [-5.99, 7.99, 11.92], [-7.99, 9.99, 13.76], [-5.99, 7.99, 16.87], [-7.99, 9.99, 18.71], [-7.98, 8.01, 19.96], [-6.0, 9.99, 19.96], [-5.99, 7.99, 21.14], [-7.92, 10.04, 23.27], [-5.99, 11.99, 7.63], [-7.99, 13.98, 9.48], [-7.99, 11.98, 10.7], [-5.99, 13.98, 10.7], [-5.99, 11.98, 11.92], [-7.99, 13.98, 13.76], [-5.99, 11.98, 16.87], [-7.99, 13.98, 18.71], [-7.98, 11.97, 19.95], [-9.97, 9.98, 19.95], [-5.99, 11.97, 21.14], [-7.99, 13.91, 22.97], [-2.0, 4.0, 7.63], [-4.0, 5.99, 9.48], [-0.0, 7.99, 10.7], [-2.0, 5.99, 10.7], [-2.0, 3.99, 11.92], [-3.99, 5.99, 13.76], [-2.0, 3.99, 16.87], [-3.99, 5.99, 18.71], [-4.0, 4.01, 19.95], [-2.01, 6.0, 19.95], [-1.99, 4.0, 21.12], [-3.94, 6.05, 23.26], [-2.0, 7.99, 7.63], [-4.0, 9.98, 9.48], [-4.0, 7.99, 10.7], [-2.0, 9.99, 10.7], [-2.0, 7.99, 11.92], [-3.99, 9.99, 13.76], [-2.0, 7.99, 16.87], [-3.99, 9.99, 18.71], [-3.99, 7.98, 19.96], [-5.97, 6.0, 19.96], [-2.01, 7.99, 21.15], [-3.96, 10.02, 22.98], [-9.99, 11.99, 7.63], [-0.0, 1.99, 9.48], [-7.99, 15.98, 10.7], [-9.99, 13.98, 10.7], [-9.99, 11.98, 11.92], [0.0, 2.0, 13.76], [-9.99, 11.98, 16.87], [0.0, 2.0, 18.71], [-8.0, 15.97, 19.95], [-9.99, 13.97, 19.95], [-9.98, 12.0, 21.12], [-0.04, 1.96, 23.04], [2.0, 4.0, 7.63], [-0.0, 5.99, 9.48], [-0.0, 3.99, 10.7], [2.0, 5.99, 10.7], [2.0, 3.99, 11.92], [0.0, 5.99, 13.76], [2.0, 3.99, 16.87], [0.0, 5.99, 18.71], [-0.01, 3.99, 19.95], [1.99, 5.98, 19.95], [2.01, 4.0, 21.14], [-0.06, 5.98, 22.97], [-1.15, 4.01, 42.77], [-3.96, 6.82, 42.77], [-0.51, 7.46, 42.29], [0.93, 2.9, 42.18], [-5.4, 5.43, 41.89], [-2.54, 2.56, 41.89], [-2.06, 5.9, 41.74], [-0.66, 1.31, 41.75], [0.73, 4.78, 40.69], [-9.18, 14.69, 40.69], [-2.23, 3.52, 40.01], [-4.44, 5.73, 40.01], [-1.54, 6.42, 39.29], [2.83, 4.81, 39.24], [-3.54, 7.41, 38.88], [-0.55, 4.43, 38.88], [-3.98, 3.99, 38.48], [0.44, 2.41, 38.54], [1.11, 5.22, 37.65], [-8.72, 15.07, 37.66], [-1.74, 4.09, 36.98], [-3.88, 6.23, 36.98], [-0.57, 7.39, 36.14], [1.02, 2.99, 36.12], [-1.56, 9.4, 35.77], [1.44, 6.4, 35.77], [-2.14, 5.82, 35.42], [-0.55, 1.42, 35.4], [0.61, 4.73, 34.57], [-9.22, 14.58, 34.56], [-2.23, 3.59, 33.89], [-4.38, 5.73, 33.88], [-1.54, 6.42, 33.05], [2.86, 4.82, 33.03], [-3.55, 7.4, 32.68], [-0.56, 4.41, 32.69], [-3.97, 3.99, 32.33], [0.42, 2.39, 32.31], [1.11, 5.22, 31.48], [-8.72, 15.07, 31.48], [-1.74, 4.09, 30.8], [-3.88, 6.23, 30.8], [-0.56, 7.41, 29.96], [1.02, 2.99, 29.95], [-1.55, 9.41, 29.56], [1.45, 6.43, 29.57], [-2.15, 5.82, 29.19], [-0.56, 1.42, 29.22], [0.5, 4.75, 28.49], [-9.21, 14.45, 28.5], [-2.18, 3.73, 27.78], [-4.26, 5.77, 27.76], [-1.62, 6.35, 26.75], [2.96, 4.94, 26.78], [-3.54, 7.52, 26.5], [-0.4, 4.46, 26.56], [-0.07, 7.92, 26.22], [0.55, 2.52, 26.3], [1.1, 5.82, 25.8], [-8.13, 15.07, 25.82], [-7.14, 10.0, 42.77], [-9.95, 12.81, 42.77], [-6.5, 13.45, 42.29], [-5.07, 8.89, 42.18], [-11.4, 11.42, 41.89], [-8.53, 8.55, 41.89], [-8.05, 11.89, 41.74], [-6.65, 7.31, 41.75], [-5.26, 10.78, 40.69], [-3.18, 8.69, 40.69], [-8.23, 9.51, 40.01], [-10.44, 11.73, 40.01], [-7.53, 12.42, 39.29], [-3.16, 10.8, 39.24], [-9.53, 13.41, 38.88], [-6.54, 10.42, 38.88], [-9.97, 9.98, 38.48], [-5.55, 8.4, 38.54], [-4.88, 11.21, 37.65], [-2.73, 9.08, 37.66], [-7.73, 10.08, 36.98], [-9.87, 12.22, 36.98], [-6.57, 13.38, 36.14], [-4.97, 8.99, 36.12], [-7.55, 15.39, 35.77], [-4.55, 12.4, 35.77], [-8.13, 11.81, 35.42], [-6.54, 7.42, 35.4], [-5.38, 10.72, 34.57], [-3.23, 8.59, 34.56], [-8.22, 9.58, 33.89], [-10.37, 11.72, 33.88], [-7.54, 12.41, 33.05], [-3.14, 10.81, 33.03], [-9.55, 13.39, 32.68], [-6.55, 10.4, 32.69], [-9.97, 9.98, 32.33], [-5.57, 8.39, 32.31], [-4.88, 11.21, 31.48], [-2.73, 9.08, 31.48], [-7.73, 10.08, 30.8], [-9.87, 12.22, 30.8], [-6.55, 13.39, 29.96], [-4.98, 8.98, 29.93], [-7.52, 15.41, 29.57], [-4.55, 12.41, 29.56], [-8.14, 11.81, 29.2], [-6.55, 7.41, 29.18], [-5.47, 10.72, 28.43], [-3.23, 8.48, 28.43], [-8.18, 9.69, 27.76], [-10.22, 11.78, 27.79], [-7.61, 12.33, 26.75], [-3.08, 10.88, 26.72], [-9.5, 13.55, 26.57], [-6.44, 10.41, 26.49], [-6.03, 13.88, 26.22], [-5.51, 8.44, 26.22], [-4.97, 11.78, 25.71], [-2.17, 8.99, 25.72]], "relaxed_positions_A": [[-5.99, 7.99, 7.63], [-7.99, 9.98, 9.48], [-4.0, 11.98, 10.7], [-5.99, 9.99, 10.7], [-5.99, 7.99, 11.92], [-7.99, 9.99, 13.76], [-5.99, 7.99, 16.87], [-7.99, 9.99, 18.71], [-7.98, 8.0, 19.93], [-6.0, 9.99, 19.93], [-6.0, 7.98, 21.14], [-7.98, 10.02, 23.11], [-5.99, 11.99, 7.63], [-7.99, 13.98, 9.48], [-7.99, 11.98, 10.7], [-5.99, 13.98, 10.7], [-5.99, 11.98, 11.92], [-7.99, 13.98, 13.76], [-5.99, 11.98, 16.87], [-7.99, 13.98, 18.71], [-7.99, 11.97, 19.92], [-9.98, 9.98, 19.92], [-5.99, 11.97, 21.16], [-8.0, 13.92, 22.92], [-2.0, 4.0, 7.63], [-4.0, 5.99, 9.48], [-0.0, 7.99, 10.7], [-2.0, 5.99, 10.7], [-2.0, 3.99, 11.92], [-3.99, 5.99, 13.76], [-2.0, 3.99, 16.87], [-3.99, 5.99, 18.71], [-4.0, 4.01, 19.92], [-2.01, 5.99, 19.92], [-1.99, 4.01, 21.12], [-3.97, 6.01, 23.11], [-2.0, 7.99, 7.63], [-4.0, 9.98, 9.48], [-4.0, 7.99, 10.7], [-2.0, 9.99, 10.7], [-2.0, 7.99, 11.92], [-3.99, 9.99, 13.76], [-2.0, 7.99, 16.87], [-3.99, 9.99, 18.71], [-4.0, 7.98, 19.93], [-5.98, 6.0, 19.94], [-2.01, 7.99, 21.16], [-3.98, 10.0, 22.94], [-9.99, 11.99, 7.63], [-0.0, 1.99, 9.48], [-7.99, 15.98, 10.7], [-9.99, 13.98, 10.7], [-9.99, 11.98, 11.92], [0.0, 2.0, 13.76], [-9.99, 11.98, 16.87], [0.0, 2.0, 18.71], [-8.0, 15.97, 19.92], [-9.99, 13.97, 19.92], [-9.98, 11.99, 21.12], [-0.04, 1.96, 22.97], [2.0, 4.0, 7.63], [-0.0, 5.99, 9.48], [-0.0, 3.99, 10.7], [2.0, 5.99, 10.7], [2.0, 3.99, 11.92], [0.0, 5.99, 13.76], [2.0, 3.99, 16.87], [0.0, 5.99, 18.71], [-0.01, 3.99, 19.92], [1.99, 5.98, 19.92], [2.01, 4.01, 21.14], [-0.05, 5.98, 22.93], [-1.12, 4.03, 42.81], [-3.94, 6.84, 42.81], [-0.48, 7.48, 42.33], [0.95, 2.92, 42.22], [-5.38, 5.45, 41.93], [-2.51, 2.58, 41.93], [-2.04, 5.92, 41.78], [-0.63, 1.34, 41.79], [0.75, 4.81, 40.73], [-9.15, 14.71, 40.73], [-2.21, 3.54, 40.05], [-4.42, 5.76, 40.05], [-1.52, 6.45, 39.33], [2.86, 4.83, 39.28], [-3.51, 7.44, 38.92], [-0.53, 4.45, 38.92], [-3.96, 4.01, 38.52], [0.46, 2.44, 38.58], [1.13, 5.24, 37.69], [-8.7, 15.09, 37.7], [-1.71, 4.11, 37.02], [-3.86, 6.25, 37.02], [-0.55, 7.41, 36.18], [1.04, 3.02, 36.16], [-1.54, 9.42, 35.81], [1.46, 6.43, 35.81], [-2.11, 5.84, 35.46], [-0.52, 1.45, 35.44], [0.63, 4.75, 34.61], [-9.2, 14.6, 34.6], [-2.21, 3.61, 33.93], [-4.36, 5.75, 33.92], [-1.52, 6.44, 33.09], [2.88, 4.85, 33.07], [-3.53, 7.43, 32.72], [-0.54, 4.43, 32.72], [-3.95, 4.01, 32.37], [0.45, 2.42, 32.35], [1.13, 5.24, 31.51], [-8.7, 15.09, 31.52], [-1.71, 4.11, 30.84], [-3.86, 6.25, 30.84], [-0.54, 7.44, 29.92], [1.04, 3.02, 30.02], [-1.53, 9.44, 29.62], [1.48, 6.45, 29.63], [-2.14, 5.84, 29.25], [-0.53, 1.45, 29.24], [0.55, 4.78, 28.5], [-9.18, 14.51, 28.5], [-2.15, 3.73, 27.82], [-4.27, 5.82, 27.79], [-1.64, 6.33, 26.7], [2.97, 4.94, 26.84], [-3.53, 7.56, 26.56], [-0.39, 4.46, 26.61], [-0.06, 7.93, 26.31], [0.54, 2.52, 26.24], [1.11, 5.83, 25.79], [-8.13, 15.07, 25.79], [-7.12, 10.02, 42.81], [-9.93, 12.83, 42.81], [-6.48, 13.47, 42.33], [-5.04, 8.91, 42.22], [-11.37, 11.44, 41.93], [-8.51, 8.58, 41.93], [-8.03, 11.92, 41.78], [-6.63, 7.33, 41.79], [-5.24, 10.8, 40.73], [-3.16, 8.72, 40.73], [-8.2, 9.54, 40.05], [-10.41, 11.75, 40.05], [-7.51, 12.44, 39.33], [-3.14, 10.82, 39.28], [-9.5, 13.43, 38.92], [-6.52, 10.44, 38.92], [-9.95, 10.0, 38.52], [-5.53, 8.43, 38.58], [-4.86, 11.24, 37.69], [-2.7, 9.1, 37.7], [-7.71, 10.1, 37.02], [-9.85, 12.24, 37.02], [-6.54, 13.4, 36.18], [-4.95, 9.01, 36.16], [-7.53, 15.41, 35.81], [-4.53, 12.42, 35.81], [-8.11, 11.83, 35.46], [-6.51, 7.44, 35.44], [-5.36, 10.74, 34.61], [-3.21, 8.61, 34.6], [-8.2, 9.61, 33.93], [-10.35, 11.74, 33.92], [-7.51, 12.44, 33.09], [-3.11, 10.84, 33.07], [-9.52, 13.42, 32.72], [-6.53, 10.42, 32.72], [-9.94, 10.01, 32.37], [-5.55, 8.41, 32.35], [-4.86, 11.24, 31.51], [-2.7, 9.1, 31.52], [-7.71, 10.1, 30.84], [-9.85, 12.24, 30.84], [-6.52, 13.42, 29.92], [-4.95, 9.01, 30.0], [-7.51, 15.43, 29.62], [-4.52, 12.43, 29.62], [-8.12, 11.82, 29.25], [-6.52, 7.44, 29.21], [-5.43, 10.76, 28.45], [-3.2, 8.53, 28.45], [-8.14, 9.69, 27.8], [-10.23, 11.81, 27.82], [-7.63, 12.32, 26.7], [-3.05, 10.91, 26.79], [-9.5, 13.57, 26.61], [-6.4, 10.43, 26.56], [-6.03, 13.9, 26.31], [-5.49, 8.47, 26.15], [-4.94, 11.8, 25.72], [-2.16, 9.02, 25.71]], "largest_force_eV_per_A": 0.021}, "notes_on_the_results": {"warnings": ["The comparison with measurements had no search of the whole zone, and took every spin–orbit shift from r²SCAN, so it doesn't test how the edges of BiOI and LaYO₃ are found here."]}, "run_times": ["structure search with the learned potential PET-MAD and D3 (192 atoms): 310 s on 16 vCPUs (AMD EPYC).", "r²SCAN+rVV10 potentials and edges of a bulk crystal in our DFT code, 2 runs (6 to 20 atoms): 7 to 8 s each on 16 vCPUs (AMD EPYC).", "HSE06 band edges of a bulk crystal in our DFT code (6 atoms): 9 s on 16 vCPUs (Intel Xeon).", "HSE06 band edges of a bulk crystal in our DFT code (20 atoms): 29 s on 60 vCPUs (AMD EPYC).", "r²SCAN+rVV10 relaxation of a slab in our DFT code, 3 runs (72 to 192 atoms): 50 to 1,492 s each on 16 vCPUs (AMD EPYC).", "r²SCAN+rVV10 single point of a slab in our DFT code, 3 runs (72 to 192 atoms): 41 to 415 s each on 16 vCPUs (AMD EPYC, Intel Xeon).", "HSE06 band edges of BiOI, at listed points and over the zone, in our DFT code (6 atoms): 17 s on 16 vCPUs (Intel Xeon).", "HSE06 band edges of BiOI over the zone, without and with spin–orbit coupling, each started from r²SCAN, in our DFT code (6 atoms): 41 s on 16 vCPUs (Intel Xeon).", "HSE06 band edges of LaYO₃, at listed points and over the zone, in our DFT code (20 atoms): 23 s on 16 vCPUs (AMD EPYC)."]}